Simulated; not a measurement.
{"material": "Fm-3m MgO(100) on Pm-3m BaSnO₃(100)", "family": "junctions of semiconductors and insulators", "design": {"substrate": "BaSnO3", "film": "MgO", "fit": 1}, "method": "One abrupt interface between two stoichiometric slabs in vacuum, at 0 K, with the film strained to the substrate. Indices are on the axes of each space group's standard setting. Each crystal was relaxed beforehand in r²SCAN+rVV10 in VASP. The learned potential PET-MAD ranked its faces and endings, and with D3 chose the arrangement, and but for magnetic metals and some other magnets set the film's thinning and inner displacements and each slab's far face, which DFT holds as they are. r²SCAN+rVV10 in our DFT code (PAW, 480 eV, dipole correction) relaxed up to 6 Å on each side of the interface, and the same atoms of each slab alone, for up to three pairs of endings. The values are those of the pair with the highest work of separation less the cost of its two cuts, which is the potential's less what the bare slabs gain in DFT. Band edges are those of the unstrained bulk crystals in HSE06, plus any spin–orbit shift from r²SCAN in VASP, lined up by the atoms' potentials in each slab's middle, and followed to the interface along any field there.", "check_against_measurements": {"summary": "The valence offsets were compared with published measurements on 103 pairs, whatever face was measured, and the conduction offsets on 40, many of them derived from measured gaps. They were 0.91 and 0.93 eV off (root mean square). Half of the valence offsets were within 0.38 eV, but 19 missed by over 1 eV, and the worst by 3.9 eV. Sorted afterwards, those with a face that is said to be made neutral by a partly filled plane, or with a warning of a field, did no better than predicting no change, and those with a gap of over 6 eV were about 1.2 eV off. The work and the dipole are unchecked. About a fifth of the library was added after this comparison: most of its magnets, ordered alloys and semimetals, every crystal of over 24 atoms, and those with Pr, Nd or a noble gas.", "properties": {"valence offset": {"bar": "missed, with a mean error in a change of 0.92 eV, against a bar of 0.35 and 1.76 for predicting no change", "least_change_taken_as_resolved": "0.95 eV"}, "conduction offset": {"bar": "missed, with a mean error in a change of 0.70 eV, against a bar of 0.35 and 1.42 for predicting no change", "least_change_taken_as_resolved": "0.95 eV"}}}, "known_limit": "Our DFT code often warns that a k-mesh, which is shifted off Γ, lacks the crystal's symmetry. For 107 bulk crystals with that warning, the HSE06 gaps were within 0.1 eV of VASP's. Its effect on the slabs is untested.", "warnings": ["Nothing tests how far the two crystals would react in time, or whether this interface could be grown. Other faces, endings or oxygen contents can give very different values."], "substrate": {"formula": "BaSnO3", "space_group": "Pm-3m", "lattice_lengths_A": [4.123, 4.123, 4.123], "face": "(100)", "cells_in_the_ending": 1, "outer_planes_before_relaxing": "SnO₂, BaO at 2.1 Å", "on_the_relaxed_bare_face": "each element's outermost atom lies at a depth of 0.0 Å for O, 0.0 Å for Sn and 2.0 Å for Ba", "hse06_gap_eV": 2.58, "r2scan_rvv10_gap_without_spin_orbit_coupling_eV": 1.63, "spin_orbit_coupling_included": true, "bare_ionisation_energy_eV": 6.92, "bare_electron_affinity_eV": 4.33}, "film": {"formula": "MgO", "space_group": "Fm-3m", "lattice_lengths_A": [4.185, 4.185, 4.185], "face": "(100)", "cells_in_the_ending": 1, "outer_planes_before_relaxing": "MgO, MgO at 2.1 Å", "on_the_relaxed_bare_face": "each element's outermost atom lies at a depth of 0.0 Å for O and 0.0 Å for Mg", "note": "The lattice lengths are the unstrained crystal's, and the bare levels the strained film's.", "hse06_gap_eV": 6.69, "r2scan_rvv10_gap_without_spin_orbit_coupling_eV": 5.78, "spin_orbit_coupling_included": false, "bare_ionisation_energy_eV": 6.24, "bare_electron_affinity_eV": -0.45}, "fit": "2 cells of MgO(100) on 1 of BaSnO₃(100), with [010] along [010], in 17.0 Å² and 61 atoms; the film is strained by −1.5% and −1.5% in the plane and +1.1% along its normal", "values": {"valence_offset_eV": 0.16, "conduction_offset_eV": 4.27, "work_of_separation_J_per_m2": 2.32, "shortest_distance_across_A": 2.12, "interface_dipole_eV": -0.52, "alignment": "staggered (type II), with the lower conduction edge in BaSnO₃ and the higher valence edge in MgO"}, "standard_errors": {}, "definitions": {"valence_offset_eV": "The film's valence edge less the substrate's.", "conduction_offset_eV": "The film's conduction edge less the substrate's.", "work_of_separation_J_per_m2": "The energy to part the interface into two relaxed slabs, with the film still strained.", "shortest_distance_across_A": "The shortest distance between an atom of the substrate and one of the film.", "interface_dipole_eV": "How far joining raises the film's levels against the substrate's, from where a common vacuum level puts them."}, "search": ["the learned potential PET-MAD, with D3's dispersion, relaxed 32 placings of 2 pairs of endings, and has a work of separation of 2.69 J/m² for this one", "BaSnO₃ ends, before relaxing and in one cell of its face, in SnO₂, BaO at 2.1 Å", "MgO ends, before relaxing and in one cell of its face, in MgO, MgO at 2.1 Å"], "other_endings": [], "bonding": "shortest distance across 2.12 Å (O–Sn, the film's atom first); contacts within 1.17 times their covalent radii and 0.7 Å of both atoms' shortest: O–Sn 5.9 per nm² at 2.12 Å, Mg–O 11.8 per nm² at 2.16 Å", "structure": {"cell_A": [[4.123, 0.0, 0.0], [0.0, 4.123, 0.0], [0.0, 0.0, 51.2]], "symbols": "Ba O Sn O O Ba O Sn O O Ba O Sn O O Ba O Sn O O Ba O Sn O O Mg O Mg O Mg O Mg O Mg O Mg O Mg O Mg O Mg O Mg O Mg O Mg O Mg O Mg O Mg O Mg O Mg O Mg O", "substrate_atoms": 25, "positions_from_the_learned_potential_A": [[0.0, 4.12, 6.87], [2.06, 2.06, 6.75], [2.06, 2.06, 8.79], [0.0, 2.06, 8.81], [2.06, 4.12, 8.81], [4.12, 4.12, 10.89], [2.06, 2.06, 10.86], [2.06, 2.06, 12.92], [0.0, 2.06, 12.92], [2.06, 0.0, 12.92], [0.0, 0.0, 14.98], [2.06, 2.06, 14.98], [2.06, 2.06, 17.04], [0.0, 2.06, 17.04], [2.06, 0.0, 17.04], [0.0, 0.0, 19.11], [2.06, 2.06, 19.11], [2.06, 2.06, 21.15], [0.0, 2.06, 21.21], [2.07, 0.0, 21.21], [0.0, 4.12, 23.23], [2.06, 2.06, 23.23], [2.06, 2.06, 25.24], [0.0, 2.06, 25.37], [2.07, 0.0, 25.37], [2.07, 0.0, 44.44], [2.07, 2.06, 44.45], [2.07, 2.07, 42.33], [2.07, 0.0, 42.31], [2.07, 0.0, 40.22], [2.07, 2.07, 40.2], [2.07, 2.07, 38.11], [0.01, 2.07, 38.11], [2.07, 0.01, 35.99], [2.07, 2.07, 35.99], [2.07, 2.07, 33.88], [0.01, 2.07, 33.88], [2.07, 0.01, 31.75], [2.07, 2.07, 31.78], [2.07, 2.07, 29.64], [2.07, 0.0, 29.68], [2.07, 0.0, 27.47], [2.07, 2.07, 27.42], [0.01, 2.06, 44.44], [0.01, 0.0, 44.45], [0.01, 0.0, 42.33], [0.01, 2.07, 42.31], [0.01, 2.07, 40.22], [0.01, 0.01, 40.2], [0.01, 0.01, 38.11], [2.07, 0.01, 38.11], [0.01, 2.07, 35.99], [0.01, 0.01, 35.99], [0.01, 0.01, 33.88], [2.07, 0.01, 33.88], [0.01, 2.07, 31.75], [0.01, 0.01, 31.79], [0.01, 0.0, 29.64], [0.01, 2.07, 29.68], [0.01, 2.07, 27.47], [0.01, 0.0, 27.67]], "relaxed_positions_A": [[0.0, 4.12, 6.87], [2.06, 2.06, 6.75], [2.06, 2.06, 8.79], [0.0, 2.06, 8.81], [2.06, 4.12, 8.81], [4.12, 4.12, 10.89], [2.06, 2.06, 10.86], [2.06, 2.06, 12.92], [0.0, 2.06, 12.92], [2.06, 0.0, 12.92], [0.0, 0.0, 14.98], [2.06, 2.06, 14.98], [2.06, 2.06, 17.04], [0.0, 2.06, 17.04], [2.06, 0.0, 17.04], [0.0, 0.0, 19.11], [2.06, 2.06, 19.11], [2.06, 2.06, 21.16], [0.0, 2.06, 21.17], [2.06, 0.0, 21.17], [0.0, 4.12, 23.28], [2.06, 2.06, 23.21], [2.06, 2.06, 25.23], [0.0, 2.06, 25.32], [2.06, 0.0, 25.32], [2.06, -0.0, 44.47], [2.06, 2.06, 44.48], [2.06, 2.06, 42.36], [2.06, -0.0, 42.34], [2.06, 0.0, 40.25], [2.06, 2.06, 40.23], [2.06, 2.06, 38.13], [0.0, 2.06, 38.13], [2.06, 0.0, 36.02], [2.06, 2.06, 36.02], [2.06, 2.06, 33.9], [0.0, 2.06, 33.9], [2.06, 0.0, 31.78], [2.06, 2.06, 31.78], [2.06, 2.06, 29.69], [2.06, 0.0, 29.65], [2.06, 0.0, 27.47], [2.06, 2.06, 27.35], [0.0, 2.06, 44.47], [0.0, -0.0, 44.48], [0.0, -0.0, 42.36], [0.0, 2.06, 42.34], [0.0, 2.06, 40.25], [0.0, 0.0, 40.23], [0.0, 0.0, 38.13], [2.06, 0.0, 38.13], [0.0, 2.06, 36.02], [0.0, 0.0, 36.02], [0.0, 0.0, 33.9], [2.06, 0.0, 33.9], [0.0, 2.06, 31.78], [0.0, 0.0, 31.79], [0.0, 0.0, 29.64], [0.0, 2.06, 29.65], [0.0, 2.06, 27.47], [0.0, 0.0, 27.64]], "largest_force_eV_per_A": 0.016}, "run_times": ["structure search with the learned potential PET-MAD and D3 (61 atoms): 108 s on 16 vCPUs (AMD EPYC).", "r²SCAN+rVV10 potentials and edges of a bulk crystal in our DFT code, 2 runs (2 to 5 atoms): 6 to 8 s each on 16 vCPUs (AMD EPYC, Intel Xeon).", "HSE06 band edges of a bulk crystal in our DFT code, 2 runs (2 to 5 atoms): 4 to 6 s each on 16 vCPUs (AMD EPYC).", "r²SCAN+rVV10 relaxation of a slab in our DFT code, 3 runs (25 to 61 atoms): 18 to 113 s each on 16 vCPUs (AMD EPYC).", "r²SCAN+rVV10 single point of a slab in our DFT code, 3 runs (25 to 61 atoms): 11 to 71 s each on 16 vCPUs (AMD EPYC, Intel Xeon)."]}